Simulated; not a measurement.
{"formula": "BaMgB2O5", "space_group": "P2_1/c", "property": "orbital make-up of the electronic states", "method": {"name": "r²SCAN, with Löwdin's projections of the states", "program": "our DFT code", "known_error": "In our tests on 61 crystals, our DFT code and VASP agreed within 0.05 eV on a centre and 1 point on a share nine times in ten, but another choice of orbitals often changes a share by 10 to 60% of itself, and typically moves a centre by 0.1 eV, or by 0.3 for an early metal's d and 0.7 for a metal's p."}, "notes": ["Our DFT code projects the states on free atoms' orbitals, made orthogonal by Löwdin's method, and our own script averages over energy, so counts and shares are approximate.", "A shell's centre is the mean energy of the middle 80% of its filled states, over all its element's atoms, and its marks are the means around their 10% and 90% points. Its count includes its share of the bonds, so a formally empty shell has one too.", "What a shell has below the lowest energy that is counted, as in the 2s bands of N, O and F, is left out, so its count can be short.", "Energies are from the valence-band top, and states are counted down to −12 eV, or −17 for Ba 5p. A shell may have gaps between its marks, so its centre is a mean and needn't be a level. Weight in a distant band can pull a mark far out, and the centre too.", "The shares of the highest filled and the lowest empty state are means over any states that are degenerate with them. Those within 0.3 eV can differ, since a flatter band nearby can outweigh that state.", "The empty d shell of Ba is projected on for the shares, and not for the counts.", "The d shell of Ba is wide enough to take in part of the neighbours' states, so its weight in the filled states can be too high.", "These states are calculated without spin–orbit coupling, which would split Ba 5p.", "The remaining notes are on the crystal's structure and ground state.", "The gap in r²SCAN is typically 20 to 30% too narrow, by our tests."], "caution": "Some of these results are doubtful; see the notes after them.", "values": {"filled_shells": {"Ba 5p": {"electrons_per_atom": 5.9, "centre_eV": -10.04, "lower_mark_eV": -10.2, "upper_mark_eV": -8.6}, "B 2p": {"electrons_per_atom": 1.1, "centre_eV": -4.13, "lower_mark_eV": -7.1, "upper_mark_eV": -2.1}, "O 2p": {"electrons_per_atom": 5.1, "centre_eV": -2.32, "lower_mark_eV": -5.8, "upper_mark_eV": -0.3}}, "shares_within_0.3_eV_of_the_valence_band_top_percent": {"O 2p": 96, "Ba 5d": 2, "the rest": 2}, "shares_within_0.3_eV_of_the_conduction_band_bottom_percent": {"Ba 5d": 22, "O 2p": 4, "B 2p": 2, "the rest": 73}, "shares_of_the_highest_filled_state_percent": {"O 2p": 97, "Ba 5d": 1, "the rest": 2}, "shares_of_the_lowest_empty_state_percent": {"Ba 5d": 19, "O 2p": 2, "B 2p": 1, "the rest": 79}}, "structure": {"cell": {"a": 6.956, "b": 5.404, "c": 12.137, "beta": 103.75}, "sites": [["Ba", "4e", 0.1749, 0.1073, 0.1834], ["Mg", "4e", 0.3535, 0.5916, 0.3963], ["B", "4e", 0.2087, 0.0914, 0.4393], ["B", "4e", 0.369, 0.6386, 0.1202], ["O", "4e", 0.1528, 0.1811, 0.8947], ["O", "4e", 0.1655, 0.6203, 0.8785], ["O", "4e", 0.3192, 0.08, 0.5535], ["O", "4e", 0.3624, 0.6214, 0.2301], ["O", "4e", 0.4146, 0.6513, 0.5697]], "relaxed_in": "r²SCAN", "starting_structure": "a guess, made by putting other elements into another crystal's structure, and relaxing or resizing it with learned potentials"}, "ground_state": {"method": "r²SCAN", "program": "our DFT code", "energy_above_hull_meV_per_atom": 0, "magnetic_order": "none"}, "notes_on_the_results": {"notes": ["The highest energy at which Ba 5p holds most of the states is −9.85 eV, and the next band begins 2.35 eV above that.", "The rest of the states lies in shells that aren't named, such as most elements' outer s, or in no orbital, as between the atoms. At the conduction-band bottom it is so large that the named shells are a poor description. Most metals' empty p shells aren't projected on, so their neighbours' counts and shares take in part of that weight."]}, "run_times": {"this_property": ["Our DFT code, r²SCAN single point with density of states, 2 runs (36 atoms, 60 k-points, 400-point k-mesh for the density of states): 60 to 78 s each on 16 vCPUs (AMD EPYC).", "Of these, the runs added for the analysis of the shells (methods run: r²SCAN) used 21 vCPU-minutes.", "Of these, the runs added for the analysis of the band edges (methods run: r²SCAN) used 16 vCPU-minutes.", "A calculation may also rest on runs that weren't added for it."]}}